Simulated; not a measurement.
{"formula": "Ru4Al3Si", "space_group": "R-3m", "property": "plasma frequency and Fermi velocity", "method": {"name": "r²SCAN", "program": "The DFT code and BoltzTraP2 26.3.1", "known_error": "In our tests on 28 metals, its plasma frequencies missed the measured ones by 13% in the median and were mostly too high, most of all in the magnets Fe and FeSn, at 1.7 and 2.6 times the measured."}, "notes": ["BoltzTraP2 interpolated the bands from 4336 irreducible k-points. The sums over the Fermi surface are at 300 K, without spin–orbit coupling. The plasma frequency is Drude's, unscreened. All electrons are taken to have one mean free path λ, which isn't calculated. Correlations that make electrons heavier are left out."], "caution": "The crystal's structure or ground state is in some doubt; see the notes after the results.", "values": {"plasma_frequency_eV": 6.56, "rms_fermi_velocity_1e5_m_per_s": 5.67, "resistivity_times_mean_free_path_1e-16_ohm_m2": 7.46, "lowest_plasma_frequency_eV": 6.06, "highest_plasma_frequency_eV": 6.8, "resistivity_times_mean_free_path_along_best_axis_1e-16_ohm_m2": 7.1, "resistivity_times_mean_free_path_along_worst_axis_1e-16_ohm_m2": 8.28}, "structure": {"cell": {"a": 4.186, "c": 20.493}, "sites": [["Ru", "6c", 0, 0, 0.1279], ["Ru", "6c", 0, 0, 0.3778], ["Al", "3a", 0, 0, 0], ["Al", "6c", 0, 0, 0.2524], ["Si", "3b", 0, 0, 0.5]], "relaxed_in": "r²SCAN", "starting_structure": "a guess, made by putting other elements into another crystal's structure, and relaxing or resizing it with learned potentials"}, "ground_state": {"method": "r²SCAN", "program": "dft", "energy_above_hull_meV_per_atom": 0, "magnetic_order": "none"}, "notes_on_the_results": {"notes": ["The plasma frequency is 6.80 eV in the ab plane and 6.06 along c, with a root mean square of 6.56. On their own k-mesh, these sums have 0.66 states per eV and atom at the Fermi level.", "The resistivity times λ is 7.10 × 10⁻¹⁶ Ω m² in the ab plane and 8.28 along c, with a harmonic mean of 7.46.", "The remaining notes are on the crystal's structure and ground state.", "Learned potentials relaxed some other structures of this formula and put them higher, and DFT didn't calculate them, so one may still be lower."]}, "run_times": {"this_property": ["r²SCAN single point with band energies, 2 runs (8 atoms, 500 k-points): 14 s (bands at 98 k-points) and 16 s (bands at 213 k-points) on 4 vCPUs (AMD EPYC).", "r²SCAN single point with band energies, 9 runs (8 atoms, 500 k-points): from 8 s (bands at 320 k-points) to 14 s (bands at 1,513 k-points) on 16 vCPUs (AMD EPYC), summing to 97 s.", "BoltzTraP2, band interpolation and Boltzmann transport, 4 runs (8 atoms): from 11 s (7 bands, 98 irreducible k-points) to 29 s (8 bands, 1,513 irreducible k-points) on 4 vCPUs (AMD EPYC), summing to 71 s.", "BoltzTraP2, band interpolation and Boltzmann transport (8 atoms, 8 bands, 4,336 irreducible k-points): 91 s on 32 vCPUs (Intel Xeon).", "Together these used 81 vCPU-minutes."]}}